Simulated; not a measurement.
{"what": "Reduction of Mo(VI) with 2 × chloride, at a net charge of −2, to Mo(V), with no proton", "ligand": {"name": "chloride", "as_a_neutral_molecule": "HCl", "SMILES_without_its_movable_protons,_and_with_its_donors_numbered": "[Cl-:1]"}, "about": "An equilibrium in water at 25 °C and infinite dilution, of the sort that decides what wet etches, cleans and polishes dissolve and keep in solution. A complex here has one central atom, and is given in its lowest form found, with whatever number of bound waters that has. Ions and ligands are crossed to fill series, so many of these species would really precipitate, polymerise or react further, or form too slowly to be seen, and none of that is considered.", "series": ["Reduction of M(VI) with 2 × chloride, at a net charge of −2, to M(V), with no proton", "Reduction of Mo(VI) with 2 × L, at a net charge of −2, to Mo(V), with no proton", "Reduction of Mo(VI) with n × chloride, at a net charge of −2, to Mo(V), with no proton", "Reduction of Mo(VI) with 2 × chloride, at a net charge of q, to Mo(V), with no proton"], "method": "The learned potential OrbMol-v2, with a cheap continuum and corrections from DFT, searched the number of bound waters, the donors, the protons' places, the shape and the conformation. The lowest forms were then relaxed in B3LYP-D4 by PySCF, in C-PCM water with SMD's radii, with def2-SVP on H to F, def2-TZVP on heavier atoms (less the main groups' f functions), and diffuse functions on N, chalcogens and halogens.", "no_result": "No stable form of Mo(V) with 2 × chloride, at a net charge of −3, was found. As DFT relaxed it: in 15 attempts, a ligand came off the centre. That doesn't show that there is none.", "run_times": ["a search by a learned potential (OrbMol-v2, with a cheap continuum), with single points by B3LYP-D4 in C-PCM water in PySCF, 2 runs (3 to 12 atoms): 18 to 81 s each on 8 vCPUs (AMD EPYC, Intel Xeon).", "relaxation of the likeliest forms by B3LYP-D4 in C-PCM water, in PySCF, 4 runs (9 to 12 atoms): 165 to 569 s each on 8 vCPUs (AMD EPYC).", "a search by a learned potential (OrbMol-v2, with a cheap continuum), with single points and forces by B3LYP-D4 in C-PCM water in PySCF, 2 runs (12 atoms): 191 to 222 s each on 8 vCPUs (AMD EPYC, Intel Xeon).", "a search by a learned potential (OrbMol-v2, with a cheap continuum and a closed-shell stand-in for the centre), with single points and forces by B3LYP-D4 in C-PCM water in PySCF, 2 runs (12 atoms): 201 to 232 s each on 8 vCPUs (AMD EPYC, Intel Xeon).", "relaxation of the likeliest forms by B3LYP-D4 in C-PCM water, in PySCF (3 atoms): 17 s on 4 vCPUs (AMD EPYC).", "vibrations by B3LYP-D4 in C-PCM water, in PySCF, 5 runs (2 to 9 atoms): 5 to 242 s each on 4 vCPUs (AMD EPYC, Intel Xeon).", "def2-TZVPD single points in PySCF, in four functionals in SMD water, and in ωB97M-V also in C-PCM and a vacuum, 6 runs (2 to 9 atoms): 5 to 315 s each on 4 vCPUs (AMD EPYC, Intel Xeon).", "a search for forms with more bound waters by a learned potential (OrbMol-v2, with a cheap continuum), with single points by B3LYP-D4 in C-PCM water in PySCF (12 atoms): 31 s on 8 vCPUs (AMD EPYC).", "a search of outer waters by a learned potential (OrbMol-v2, with a cheap continuum), 2 runs (45 atoms): 695 to 738 s each on 32 vCPUs (AMD EPYC).", "relaxation with outer waters by B3LYP-D4 in C-PCM water, in PySCF, 4 runs (45 atoms): 682 to 1,657 s each on 16 vCPUs (AMD EPYC).", "a search of outer waters by a learned potential (OrbMol-v2, with a cheap continuum), with a closed-shell stand-in for the centre, 2 runs (45 atoms): 545 to 918 s each on 32 vCPUs (AMD EPYC, Intel Xeon).", "def2-TZVPD single points in PySCF, in three functionals in SMD water, 2 runs (45 atoms): 1,116 to 1,165 s each on 16 vCPUs (AMD EPYC).", "vibrations with outer waters by B3LYP-D4 in C-PCM water, in PySCF, 2 runs (45 atoms): 1,217 to 1,312 s each on 32 vCPUs (AMD EPYC, Intel Xeon).", "relaxation by B3LYP-D4 in C-PCM water, in PySCF (2 atoms): 17 s on 4 vCPUs (AMD EPYC)."]}